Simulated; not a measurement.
{"formula": "Li2PaS3", "space_group": "C2/m", "property": "magnetic ordering temperature, exchange couplings and magnons", "method": {"name": "r²SCAN linear response, with a classical Monte Carlo", "program": "The DFT code and UppASD 6.0.2", "known_error": "Our tests had too few crystals with such spins to give its error."}, "notes": ["The spins are turned slightly, with all the electrons free to relax, and the energy is mapped on E = −Σ J e·e over pairs of unit vectors, so a positive J favours parallel spins.", "The response is on a k-mesh of 125 points, with 132 empty bands and a smearing of 0.05 eV.", "The Curie–Weiss temperature is much rougher than an ordering temperature, and can have the wrong sign where couplings compete.", "With the same couplings, quantum spins S would have mean-field and Curie–Weiss temperatures (S + 1)/S times as large as these classical ones.", "The remaining notes are on the crystal's structure and ground state.", "Few compounds of Pa have been made, so a missing competing phase is likelier than usual.", "A partly filled 5f shell has several states in r²SCAN, and a calculation can end in one that is up to 0.1 eV per atom above the lowest, with another gap and another ranking of the magnetic orders.", "r²SCAN puts the filled 5f levels of protactinium too high and the empty ones too low, so the real gap may be much wider than r²SCAN's.", "With spin–orbit coupling a gap in r²SCAN is usually too narrow, so it needn't be nearer the real one than the gap without.", "r²SCAN can choose the wrong magnetic order, or give one to a crystal that really has none."], "caution": "Some of these results are doubtful; see the notes after them.", "values": {"neel_temperature_K": null}, "structure": {"cell": {"a": 6.821, "b": 11.793, "c": 6.573, "beta": 110.36}, "sites": [["Li", "2a", 0, 0, 0], ["Li", "2d", 0, 0.5, 0.5], ["Li", "4g", 0, 0.3349, 0], ["Pa", "4h", 0, 0.1667, 0.5], ["S", "4i", 0.2443, 0, 0.7543], ["S", "8j", 0.2469, 0.1695, 0.2507]], "relaxed_in": "r²SCAN", "starting_structure": "a guess, made by putting other elements into another crystal's structure, and relaxing or resizing it with learned potentials"}, "ground_state": {"method": "r²SCAN", "program": "dft", "energy_above_hull_meV_per_atom": 0, "magnetic_order": "antiferromagnetic"}, "notes_on_the_results": {"notes": ["Because of the f moments of Pa, none of the figures below is given as a value.", "In this calculation it is an insulator. Its spins are Pa 1.00 μB, with what they induce around them. Spin–orbit coupling is left out, and the functional describes the f moments of Pa badly, so what follows may be far from the truth.", "The chief couplings in meV, each with the first atom's number of such neighbours and how their spins lie: Pa–Pa −1.13 (3 at 3.93 Å, opposed), +0.16 (4 at 6.57 Å, half opposed), +0.24 (6 at 6.81 Å, parallel).", "All of one atom's couplings add up to: Pa +4.83 meV. In such a sum each counts as positive where it favours this order. The model fades them out between 7 and 14 Å, and each sum is of the faded ones, though the chief couplings are given whole. In the model, parallel spins lie 3.1 meV per spin above this order, with the structure held.", "In the model this order is stable against every small turn, so no spiral, canting or other order lies lower.", "In a classical Monte Carlo (UppASD) it orders at 10 K, against 19 K in mean field. In one direction the order has next to no stiffness, so the Monte Carlo's figure depends much on the shape of the sample that was simulated, and isn't given as a value. The Curie–Weiss temperature is −5.4 K for these classical spins.", "Magnons, by UppASD's linear spin-wave theory without anisotropy: their band is 12 meV wide, and long waves travel at 4.2 km/s in the fastest direction and 0.33 in the slowest.", "In our tests this response put near neighbours' couplings up to about 4 meV too far in favour of the order that it started from. With couplings as weak as these, that can decide whether the order is stable, and raise its temperature and its magnons' energies and speeds.", "The remaining notes are on the crystal's structure and ground state.", "The ground state's moments on protactinium are the spins alone, without the orbital moments that spin–orbit coupling brings. The real moments on protactinium, and their order, may be quite different, or they may vanish.", "Against the structure on which the magnetic orders were first compared, the lowest one's relaxation strains the crystal by up to 2.5% and shifts atoms by up to 0.06 Å."]}, "run_times": {"this_property": ["r²SCAN single point (12 atoms, 4×4×4 k-mesh, spin-polarised, light settings): 16 s on 4 vCPUs (AMD EPYC).", "r²SCAN single point with exchange couplings (12 atoms, 5×5×5 k-mesh, spin-polarised): 6.9 min on 16 vCPUs (Intel Xeon).", "UppASD, classical Heisenberg Monte Carlo temperature scan with the model's ground state and spin waves (2 spins and 94 couplings per cell, supercells of some thousands of spins): 28 s on 16 vCPUs (AMD EPYC).", "Together these used 2.0 vCPU-hours."]}}